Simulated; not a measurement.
{"series": "Thermal ALD from Rh(MeCp)(chd) and O3 and then H2", "what_changes": "the film or its face", "about": "These values are gathered from the members' own records, and the series may have further members that aren't given here. A pair of members is compared in the methods that have both. The methods disagree on it if two put it in opposite orders, each by more than any stated margin, and it's otherwise too close to tell if one is within that margin. Signs are counted likewise. A percentage is null where the mean size is within the margin. Agreement between methods doesn't show that they're right.", "quantities": [{"quantity": "the lowest temperature at which the film grows, limited or not, in K", "methods_and_checks": ["Our own mean-field simulations of thermal ALD on one face of the film, every 25 °C from 50 to 650 °C, with rate constants from plane-wave DFT: rev-vdW-DF2's structures and vibrations, and each functional's single points. Doses are 10 Pa of the precursor for 2 s and 100 Pa of each co-reactant for 10 s. optB88-vdW is close kin to rev-vdW-DF2, and RPBE has no dispersion, which can give a molecule a false barrier to landing. The model has only the film's own surface and buries free carbon only where a quantity says so, so it can miss the decomposition that ends a real window. It assumes that by-products never return, so that an uphill cycle can run, that a dose of Si or B limits itself, and that just one layer of a compound film can react in a cycle, and mixes freely. It also assumes that H and a co-reactant's own species don't crowd the precursor's, though in DFT's layers they do. Many windows rest on that, so a note gives rev-vdW-DF2's value with shared crowding where it differs. Each cycle has its own list of steps, whose choice can change a carbon-bearing precursor's growth hundreds of times, and decide whether there is any. A full layer can jam, since a step's products need their whole size in it, which can give a false lack of growth. Growth can be very sensitive to those sizes: making one residue 7% smaller cut one cycle's a hundredfold, and giving fragments that differ only in H their own sizes, in place of one, moved some onsets by over 200 K, in several functionals alike. Growth counts as the film's where it's near its composition, the precursor doesn't go on depositing with its residues, and no one foreign solid stays favoured, with over one atom a nm² of its foreign elements on the face, through all the doses (in unlimited growth, the precursor's) of the last cycle, or of most of the last ones where they swing. One usually is after some dose, so a real film may be impure. Growth doesn't count as self-limited where a longer dose of the precursor, or of a co-reactant with Al or Zn, was found to raise the deposit steeply, to several layers. All four functionals put every checked deposition from a halide, a carbonyl or RuO4 too far uphill, by about half of its enthalpy's mean size, so a lack of growth, or etching, may be false even where they agree. This model missed our pass mark against published processes (70% of each outcome right, and temperatures within 50 K, better than guessing their median and 75% in order). So did an earlier version, whose cases guided its changes. It ran at its own doses, on flat faces, and is fitted to no case, but wasn't built blind to any. Growth counted, self-limited or not, at any temperature that the paper tried, unless one foreign solid stayed favoured. The figures are rev-vdW-DF2's. Its new cases are too few for a pass. Of 6 processes that grew the metal, it grew it in 3, but all of those are just old cases with one more dose. In 6 that grew an oxide or a nitride, it grew no metal, but nothing else either. For 7 precursors, its temperatures of decomposition were a mean 219 K from the published ones (42% of the absolute temperature; +162 K with its sign), or 120 K (23%; +40 K) if their carbon can become graphite, against 85 K for guessing their median. Many of the published ones are only upper bounds, and one is disputed. On the old cases, which are no test of the changes, it grew the metal in 19 of the 24 that did (RPBE in 4, and rev-vdW-DF2 in 2 if every adsorbate crowds every other), and wrongly in 3 of the 11 that didn't. It was off by 78 K (16%; +58 K) in 18 lowest reported temperatures of growth, against 47 K for guessing, and by 267 K (50%; +255 K) in 8 of decomposition, or 126 K (24%; +37 K) with graphite, against 86 K. Temperatures outside 50 to 650 °C count as those ends, and without graphite 9 of the 15 precursors didn't decompose below 650 °C. Most of the processes that grew the metal burn the ligands of Ru, Rh or Ir, and none confirms the model's growth from a chloride, or of a silicide or an aluminide. The model also missed our pass mark on published processes for Co, Cu, Ni, Pt, W and four nitrides, with no silicide or aluminide among them. They were listed beforehand, but the model was then changed after runs on closely related cycles, and a few weren't calculated. In rev-vdW-DF2 it grew the metal in 13 of 15 that did (7 if every adsorbate crowds every other, and 4 in RPBE), though two of those were only a Cu precursor's own decomposition. The count stayed at 13 until more of nitrogen's steps were added, which made it 14, but that came after these results had been seen, so the gain is no test. It grew the metal in just 2 of 12 more that had been set aside as poorer tests. It grew a conducting nitride in 2 of 10 that did, and only from 450 °C. Of 28 that gave an oxide, another nitride or nothing, it wrongly grew the conductor in 11 (4 with that crowding), and nothing in 14. With O₂ or O₃ as the only co-reactant, all 12 processes of Co, Cu, Ni and W really gave oxides, but it gave the metal in 7. It was off by a mean 122 K (23% of the absolute temperature; +89 K with its sign) in 11 lowest reported temperatures of growth, most of all on the nitrides, against 79 K for guessing their median. In 11 temperatures of decomposition, many only bounds and none on Cu or Ni, it was off by 264 K (51%; +264 K), or 135 K (26%; +84 K) with graphite, against 66 K. Those figures count as 650 °C the 2 that didn't grow below that, and the 7 that didn't decompose (1 with graphite)."], "members": [{"member": "Rh(100)", "note": "None up to 923 K in RPBE. With shared crowding, 323 K. At 275 °C rev-vdW-DF2 favours solid C after Rh(MeCp)(chd), by 0.66 eV an atom; and RhO2 after O3, by 0.46 eV an atom. The model keeps such atoms on top, for another dose to remove, so a real film may be less pure, or that solid. The precursor's carbon has no sink in the model's main runs, so any that stays shuts the face, and limits the growth by assumption. A lack of deposition by the precursor alone, or a window's upper end, is therefore no sign that it's stable. In the other limit, if its carbon can also become graphite with no barrier, which may be too easy, the precursor alone first goes on depositing at 275 °C in rev-vdW-DF2. Only bare C atoms and chains become graphite, so any other fragments can jam the face, and delay that by over 100 K. RhO2 leaves as fast as its vapour pressure in the model allows at 350 to 450 °C in RPBE. That rate is an upper bound, and the pressure can be several powers of ten off, so any etching, onset or end of growth there is unsure. At 200 °C in optB88-vdW the cycles don't settle, but swing, and their mean is given. Such swings need the model's uniform layer, and may not be real. Up to 400 °C the film is etched as RhO2 in only some functionals (375 to 400 °C in RPBE), so that may be their error. At 375 °C that gas's vapour pressure is about 1e-17 Pa in rev-vdW-DF2, 1e-23 Pa in r²SCAN+rVV10, 1e-18 Pa in optB88-vdW and 1e-5 Pa in RPBE. Near or below the simulated amounts of O*, DFT's layers rebuild the face or react, so their saturation is unsure, and a real face may go on reacting.", "rev-vdW-DF2": 423.0, "r²SCAN+rVV10": 348.0, "optB88-vdW": 373.0}, {"member": "Rh(111)", "note": "None up to 923 K in RPBE. With shared crowding, 498 K. At 250 °C rev-vdW-DF2 favours solid C after Rh(MeCp)(chd), by 0.98 eV an atom; and RhO2 after O3, by 1.24 eV an atom. The model keeps such atoms on top, for another dose to remove, so a real film may be less pure, or that solid. The precursor's carbon has no sink in the model's main runs, so any that stays shuts the face, and limits the growth by assumption. A lack of deposition by the precursor alone, or a window's upper end, is therefore no sign that it's stable. In the other limit, if its carbon can also become graphite with no barrier, which may be too easy, the precursor alone first goes on depositing at 375 °C in rev-vdW-DF2. Only bare C atoms and chains become graphite, so any other fragments can jam the face, and delay that by over 100 K.", "rev-vdW-DF2": 373.0, "r²SCAN+rVV10": 398.0, "optB88-vdW": 373.0}, {"member": "Rh(211)", "note": "None up to 923 K in RPBE. Perhaps lower in rev-vdW-DF2. With shared crowding, 748 K. The cycles already deposit from 323 K in optB88-vdW (solid C), and only the favouring of that solid keeps this from counting. How much of it would form wasn't calculated. At 225 °C rev-vdW-DF2 favours solid C after Rh(MeCp)(chd), by 0.94 eV an atom; and RhO2 after O3, by 1.12 eV an atom. The model keeps such atoms on top, for another dose to remove, so a real film may be less pure, or that solid. At 125 °C in rev-vdW-DF2; 475 °C in optB88-vdW the deposit rises in step with the precursor's dose, though the precursor alone deposits almost nothing. That run has only the shared steps, and may crowd the precursor's own O, N or Si differently, so either result may be false. In the model all sites are alike, and each fragment and top has the best place that was found, so on this face every site can act as the step's edge, and the terraces have no paths of their own. As the precursor lands, a ligand already lets go of much of its hold on the metal, so its binding includes that, and its first barriers aren't those of the whole molecule. Whether a search finds such a form is partly chance, and can make similar precursors' binding differ by over 2 eV. The precursor's carbon has no sink in the model's main runs, so any that stays shuts the face, and limits the growth by assumption. A lack of deposition by the precursor alone, or a window's upper end, is therefore no sign that it's stable. In the other limit, if its carbon can also become graphite with no barrier, which may be too easy, the precursor alone first goes on depositing at 100 °C in rev-vdW-DF2. Only bare C atoms and chains become graphite, so any other fragments can jam the face, and delay that by over 100 K. RhO2 leaves as fast as its vapour pressure in the model allows at 375 to 650 °C in RPBE. That rate is an upper bound, and the pressure can be several powers of ten off, so any etching, onset or end of growth there is unsure. Growth counts as self-limited at 500 to 550 °C in optB88-vdW, though it's unlimited at a lower temperature. Only thresholds tell the two apart, so it may still rise in step with the dose. Growth counts as self-limited at 175 to 250 and 350 to 425 °C in rev-vdW-DF2, but may not be saturated, since at up to 100 K less the deposit rises steeply with a longer dose. At 150 °C in optB88-vdW the cycles don't settle, but swing, and their mean is given. Such swings need the model's uniform layer, and may not be real. Up to 400 °C the film is etched as RhO2 in only some functionals (375 to 400 °C in RPBE), so that may be their error. At 375 °C that gas's vapour pressure is about 1e-17 Pa in rev-vdW-DF2, 1e-23 Pa in r²SCAN+rVV10, 1e-18 Pa in optB88-vdW and 1e-5 Pa in RPBE. Near or below the simulated amounts of O*, DFT's layers rebuild the face or react, so their saturation is unsure, and a real face may go on reacting.", "rev-vdW-DF2": 323.0, "r²SCAN+rVV10": 373.0, "optB88-vdW": 398.0}], "agreement": {"margin": 25.0, "all methods": {"on_each_member's_sign": {"agree": 3, "disagree": 0}, "on_each_pair's_order": {"agree": 0, "disagree": 1, "too_close_to_tell": 2}}, "r²SCAN+rVV10 against rev-vdW-DF2": {"on_each_member's_sign": {"agree": 3, "disagree": 0}, "on_each_pair's_order": {"agree": 0, "disagree": 1, "too_close_to_tell": 2}, "mean_difference": 0.0, "mean_absolute_difference_as_percent_of_the_mean_size": 13.4, "mean_absolute_difference_in_changes_between_members_as_percent_of_their_mean_size": 125.0}, "optB88-vdW against rev-vdW-DF2": {"on_each_member's_sign": {"agree": 3, "disagree": 0}, "on_each_pair's_order": {"agree": 0, "disagree": 0, "too_close_to_tell": 3}, "mean_difference": 8.33, "mean_absolute_difference_as_percent_of_the_mean_size": 11.2, "mean_absolute_difference_in_changes_between_members_as_percent_of_their_mean_size": 125.0}}}, {"quantity": "the lowest temperature at which the precursor by itself goes on depositing its metal, or a carbide, nitride, oxide or phosphide of it, in K", "methods_and_checks": ["Our own mean-field simulations of thermal ALD on one face of the film, every 25 °C from 50 to 650 °C, with rate constants from plane-wave DFT: rev-vdW-DF2's structures and vibrations, and each functional's single points. Doses are 10 Pa of the precursor for 2 s and 100 Pa of each co-reactant for 10 s. optB88-vdW is close kin to rev-vdW-DF2, and RPBE has no dispersion, which can give a molecule a false barrier to landing. The model has only the film's own surface and buries free carbon only where a quantity says so, so it can miss the decomposition that ends a real window. It assumes that by-products never return, so that an uphill cycle can run, that a dose of Si or B limits itself, and that just one layer of a compound film can react in a cycle, and mixes freely. It also assumes that H and a co-reactant's own species don't crowd the precursor's, though in DFT's layers they do. Many windows rest on that, so a note gives rev-vdW-DF2's value with shared crowding where it differs. Each cycle has its own list of steps, whose choice can change a carbon-bearing precursor's growth hundreds of times, and decide whether there is any. A full layer can jam, since a step's products need their whole size in it, which can give a false lack of growth. Growth can be very sensitive to those sizes: making one residue 7% smaller cut one cycle's a hundredfold, and giving fragments that differ only in H their own sizes, in place of one, moved some onsets by over 200 K, in several functionals alike. Growth counts as the film's where it's near its composition, the precursor doesn't go on depositing with its residues, and no one foreign solid stays favoured, with over one atom a nm² of its foreign elements on the face, through all the doses (in unlimited growth, the precursor's) of the last cycle, or of most of the last ones where they swing. One usually is after some dose, so a real film may be impure. Growth doesn't count as self-limited where a longer dose of the precursor, or of a co-reactant with Al or Zn, was found to raise the deposit steeply, to several layers. All four functionals put every checked deposition from a halide, a carbonyl or RuO4 too far uphill, by about half of its enthalpy's mean size, so a lack of growth, or etching, may be false even where they agree. This model missed our pass mark against published processes (70% of each outcome right, and temperatures within 50 K, better than guessing their median and 75% in order). So did an earlier version, whose cases guided its changes. It ran at its own doses, on flat faces, and is fitted to no case, but wasn't built blind to any. Growth counted, self-limited or not, at any temperature that the paper tried, unless one foreign solid stayed favoured. The figures are rev-vdW-DF2's. Its new cases are too few for a pass. Of 6 processes that grew the metal, it grew it in 3, but all of those are just old cases with one more dose. In 6 that grew an oxide or a nitride, it grew no metal, but nothing else either. For 7 precursors, its temperatures of decomposition were a mean 219 K from the published ones (42% of the absolute temperature; +162 K with its sign), or 120 K (23%; +40 K) if their carbon can become graphite, against 85 K for guessing their median. Many of the published ones are only upper bounds, and one is disputed. On the old cases, which are no test of the changes, it grew the metal in 19 of the 24 that did (RPBE in 4, and rev-vdW-DF2 in 2 if every adsorbate crowds every other), and wrongly in 3 of the 11 that didn't. It was off by 78 K (16%; +58 K) in 18 lowest reported temperatures of growth, against 47 K for guessing, and by 267 K (50%; +255 K) in 8 of decomposition, or 126 K (24%; +37 K) with graphite, against 86 K. Temperatures outside 50 to 650 °C count as those ends, and without graphite 9 of the 15 precursors didn't decompose below 650 °C. Most of the processes that grew the metal burn the ligands of Ru, Rh or Ir, and none confirms the model's growth from a chloride, or of a silicide or an aluminide. The model also missed our pass mark on published processes for Co, Cu, Ni, Pt, W and four nitrides, with no silicide or aluminide among them. They were listed beforehand, but the model was then changed after runs on closely related cycles, and a few weren't calculated. In rev-vdW-DF2 it grew the metal in 13 of 15 that did (7 if every adsorbate crowds every other, and 4 in RPBE), though two of those were only a Cu precursor's own decomposition. The count stayed at 13 until more of nitrogen's steps were added, which made it 14, but that came after these results had been seen, so the gain is no test. It grew the metal in just 2 of 12 more that had been set aside as poorer tests. It grew a conducting nitride in 2 of 10 that did, and only from 450 °C. Of 28 that gave an oxide, another nitride or nothing, it wrongly grew the conductor in 11 (4 with that crowding), and nothing in 14. With O₂ or O₃ as the only co-reactant, all 12 processes of Co, Cu, Ni and W really gave oxides, but it gave the metal in 7. It was off by a mean 122 K (23% of the absolute temperature; +89 K with its sign) in 11 lowest reported temperatures of growth, most of all on the nitrides, against 79 K for guessing their median. In 11 temperatures of decomposition, many only bounds and none on Cu or Ni, it was off by 264 K (51%; +264 K), or 135 K (26%; +84 K) with graphite, against 66 K. Those figures count as 650 °C the 2 that didn't grow below that, and the 7 that didn't decompose (1 with graphite)."], "members": [{"member": "Rh(100)", "note": "No temperature can be given in rev-vdW-DF2, r²SCAN+rVV10, optB88-vdW and RPBE. The precursor's carbon has no sink in the model's main runs, so any that stays shuts the face, and limits the growth by assumption. A lack of deposition by the precursor alone, or a window's upper end, is therefore no sign that it's stable. In the other limit, if its carbon can also become graphite with no barrier, which may be too easy, the precursor alone first goes on depositing at 275 °C in rev-vdW-DF2. Only bare C atoms and chains become graphite, so any other fragments can jam the face, and delay that by over 100 K."}, {"member": "Rh(111)", "note": "No temperature can be given in rev-vdW-DF2, r²SCAN+rVV10 and RPBE. The precursor's carbon has no sink in the model's main runs, so any that stays shuts the face, and limits the growth by assumption. A lack of deposition by the precursor alone, or a window's upper end, is therefore no sign that it's stable. In the other limit, if its carbon can also become graphite with no barrier, which may be too easy, the precursor alone first goes on depositing at 375 °C in rev-vdW-DF2. Only bare C atoms and chains become graphite, so any other fragments can jam the face, and delay that by over 100 K.", "optB88-vdW": 848.0}, {"member": "Rh(211)", "note": "No temperature can be given in r²SCAN+rVV10 and RPBE. Perhaps lower in optB88-vdW. With shared crowding, 323 K. At 125 °C in rev-vdW-DF2; 475 °C in optB88-vdW the deposit rises in step with the precursor's dose, though the precursor alone deposits almost nothing. That run has only the shared steps, and may crowd the precursor's own O, N or Si differently, so either result may be false. In the model all sites are alike, and each fragment and top has the best place that was found, so on this face every site can act as the step's edge, and the terraces have no paths of their own. As the precursor lands, a ligand already lets go of much of its hold on the metal, so its binding includes that, and its first barriers aren't those of the whole molecule. Whether a search finds such a form is partly chance, and can make similar precursors' binding differ by over 2 eV. The precursor's carbon has no sink in the model's main runs, so any that stays shuts the face, and limits the growth by assumption. A lack of deposition by the precursor alone, or a window's upper end, is therefore no sign that it's stable. In the other limit, if its carbon can also become graphite with no barrier, which may be too easy, the precursor alone first goes on depositing at 100 °C in rev-vdW-DF2. Only bare C atoms and chains become graphite, so any other fragments can jam the face, and delay that by over 100 K.", "rev-vdW-DF2": 448.0, "optB88-vdW": 323.0}]}, {"quantity": "the lowest temperature at which one dose of the precursor by itself leaves a C atom a nm² in broken ligands, in K", "methods_and_checks": ["Our own mean-field simulations of thermal ALD on one face of the film, every 25 °C from 50 to 650 °C, with rate constants from plane-wave DFT: rev-vdW-DF2's structures and vibrations, and each functional's single points. Doses are 10 Pa of the precursor for 2 s and 100 Pa of each co-reactant for 10 s. optB88-vdW is close kin to rev-vdW-DF2, and RPBE has no dispersion, which can give a molecule a false barrier to landing. The model has only the film's own surface and buries free carbon only where a quantity says so, so it can miss the decomposition that ends a real window. It assumes that by-products never return, so that an uphill cycle can run, that a dose of Si or B limits itself, and that just one layer of a compound film can react in a cycle, and mixes freely. It also assumes that H and a co-reactant's own species don't crowd the precursor's, though in DFT's layers they do. Many windows rest on that, so a note gives rev-vdW-DF2's value with shared crowding where it differs. Each cycle has its own list of steps, whose choice can change a carbon-bearing precursor's growth hundreds of times, and decide whether there is any. A full layer can jam, since a step's products need their whole size in it, which can give a false lack of growth. Growth can be very sensitive to those sizes: making one residue 7% smaller cut one cycle's a hundredfold, and giving fragments that differ only in H their own sizes, in place of one, moved some onsets by over 200 K, in several functionals alike. Growth counts as the film's where it's near its composition, the precursor doesn't go on depositing with its residues, and no one foreign solid stays favoured, with over one atom a nm² of its foreign elements on the face, through all the doses (in unlimited growth, the precursor's) of the last cycle, or of most of the last ones where they swing. One usually is after some dose, so a real film may be impure. Growth doesn't count as self-limited where a longer dose of the precursor, or of a co-reactant with Al or Zn, was found to raise the deposit steeply, to several layers. All four functionals put every checked deposition from a halide, a carbonyl or RuO4 too far uphill, by about half of its enthalpy's mean size, so a lack of growth, or etching, may be false even where they agree. This model missed our pass mark against published processes (70% of each outcome right, and temperatures within 50 K, better than guessing their median and 75% in order). So did an earlier version, whose cases guided its changes. It ran at its own doses, on flat faces, and is fitted to no case, but wasn't built blind to any. Growth counted, self-limited or not, at any temperature that the paper tried, unless one foreign solid stayed favoured. The figures are rev-vdW-DF2's. Its new cases are too few for a pass. Of 6 processes that grew the metal, it grew it in 3, but all of those are just old cases with one more dose. In 6 that grew an oxide or a nitride, it grew no metal, but nothing else either. For 7 precursors, its temperatures of decomposition were a mean 219 K from the published ones (42% of the absolute temperature; +162 K with its sign), or 120 K (23%; +40 K) if their carbon can become graphite, against 85 K for guessing their median. Many of the published ones are only upper bounds, and one is disputed. On the old cases, which are no test of the changes, it grew the metal in 19 of the 24 that did (RPBE in 4, and rev-vdW-DF2 in 2 if every adsorbate crowds every other), and wrongly in 3 of the 11 that didn't. It was off by 78 K (16%; +58 K) in 18 lowest reported temperatures of growth, against 47 K for guessing, and by 267 K (50%; +255 K) in 8 of decomposition, or 126 K (24%; +37 K) with graphite, against 86 K. Temperatures outside 50 to 650 °C count as those ends, and without graphite 9 of the 15 precursors didn't decompose below 650 °C. Most of the processes that grew the metal burn the ligands of Ru, Rh or Ir, and none confirms the model's growth from a chloride, or of a silicide or an aluminide. The model also missed our pass mark on published processes for Co, Cu, Ni, Pt, W and four nitrides, with no silicide or aluminide among them. They were listed beforehand, but the model was then changed after runs on closely related cycles, and a few weren't calculated. In rev-vdW-DF2 it grew the metal in 13 of 15 that did (7 if every adsorbate crowds every other, and 4 in RPBE), though two of those were only a Cu precursor's own decomposition. The count stayed at 13 until more of nitrogen's steps were added, which made it 14, but that came after these results had been seen, so the gain is no test. It grew the metal in just 2 of 12 more that had been set aside as poorer tests. It grew a conducting nitride in 2 of 10 that did, and only from 450 °C. Of 28 that gave an oxide, another nitride or nothing, it wrongly grew the conductor in 11 (4 with that crowding), and nothing in 14. With O₂ or O₃ as the only co-reactant, all 12 processes of Co, Cu, Ni and W really gave oxides, but it gave the metal in 7. It was off by a mean 122 K (23% of the absolute temperature; +89 K with its sign) in 11 lowest reported temperatures of growth, most of all on the nitrides, against 79 K for guessing their median. In 11 temperatures of decomposition, many only bounds and none on Cu or Ni, it was off by 264 K (51%; +264 K), or 135 K (26%; +84 K) with graphite, against 66 K. Those figures count as 650 °C the 2 that didn't grow below that, and the 7 that didn't decompose (1 with graphite)."], "members": [{"member": "Rh(100)", "note": "None up to 923 K in RPBE. Perhaps lower in rev-vdW-DF2, r²SCAN+rVV10 and optB88-vdW. The precursor's carbon has no sink in the model's main runs, so any that stays shuts the face, and limits the growth by assumption. A lack of deposition by the precursor alone, or a window's upper end, is therefore no sign that it's stable. In the other limit, if its carbon can also become graphite with no barrier, which may be too easy, the precursor alone first goes on depositing at 275 °C in rev-vdW-DF2. Only bare C atoms and chains become graphite, so any other fragments can jam the face, and delay that by over 100 K.", "rev-vdW-DF2": 323.0, "r²SCAN+rVV10": 323.0, "optB88-vdW": 323.0}, {"member": "Rh(111)", "note": "None up to 923 K in RPBE. Perhaps lower in rev-vdW-DF2, r²SCAN+rVV10 and optB88-vdW. The precursor's carbon has no sink in the model's main runs, so any that stays shuts the face, and limits the growth by assumption. A lack of deposition by the precursor alone, or a window's upper end, is therefore no sign that it's stable. In the other limit, if its carbon can also become graphite with no barrier, which may be too easy, the precursor alone first goes on depositing at 375 °C in rev-vdW-DF2. Only bare C atoms and chains become graphite, so any other fragments can jam the face, and delay that by over 100 K.", "rev-vdW-DF2": 323.0, "r²SCAN+rVV10": 323.0, "optB88-vdW": 323.0}, {"member": "Rh(211)", "note": "Perhaps lower in rev-vdW-DF2, r²SCAN+rVV10, optB88-vdW and RPBE. At 125 °C in rev-vdW-DF2; 475 °C in optB88-vdW the deposit rises in step with the precursor's dose, though the precursor alone deposits almost nothing. That run has only the shared steps, and may crowd the precursor's own O, N or Si differently, so either result may be false. In the model all sites are alike, and each fragment and top has the best place that was found, so on this face every site can act as the step's edge, and the terraces have no paths of their own. As the precursor lands, a ligand already lets go of much of its hold on the metal, so its binding includes that, and its first barriers aren't those of the whole molecule. Whether a search finds such a form is partly chance, and can make similar precursors' binding differ by over 2 eV. The precursor's carbon has no sink in the model's main runs, so any that stays shuts the face, and limits the growth by assumption. A lack of deposition by the precursor alone, or a window's upper end, is therefore no sign that it's stable. In the other limit, if its carbon can also become graphite with no barrier, which may be too easy, the precursor alone first goes on depositing at 100 °C in rev-vdW-DF2. Only bare C atoms and chains become graphite, so any other fragments can jam the face, and delay that by over 100 K.", "rev-vdW-DF2": 323.0, "r²SCAN+rVV10": 323.0, "optB88-vdW": 323.0, "RPBE": 323.0}], "agreement": {"margin": 25.0, "all methods but RPBE": {"on_each_member's_sign": {"agree": 3, "disagree": 0}, "on_each_pair's_order": {"agree": 0, "disagree": 0, "too_close_to_tell": 3}}, "all methods": {"on_each_member's_sign": {"agree": 3, "disagree": 0}, "on_each_pair's_order": {"agree": 0, "disagree": 0, "too_close_to_tell": 3}}, "r²SCAN+rVV10 against rev-vdW-DF2": {"on_each_member's_sign": {"agree": 3, "disagree": 0}, "on_each_pair's_order": {"agree": 0, "disagree": 0, "too_close_to_tell": 3}, "mean_difference": 0.0, "mean_absolute_difference_as_percent_of_the_mean_size": 0.0, "mean_absolute_difference_in_changes_between_members_as_percent_of_their_mean_size": null}, "optB88-vdW against rev-vdW-DF2": {"on_each_member's_sign": {"agree": 3, "disagree": 0}, "on_each_pair's_order": {"agree": 0, "disagree": 0, "too_close_to_tell": 3}, "mean_difference": 0.0, "mean_absolute_difference_as_percent_of_the_mean_size": 0.0, "mean_absolute_difference_in_changes_between_members_as_percent_of_their_mean_size": null}}}, {"quantity": "the lowest temperature at which the precursor by itself goes on depositing if its carbon can also become graphite with no barrier, in K", "methods_and_checks": ["Our own mean-field simulations of thermal ALD on one face of the film, every 25 °C from 50 to 650 °C, with rate constants from plane-wave DFT: rev-vdW-DF2's structures and vibrations, and each functional's single points. Doses are 10 Pa of the precursor for 2 s and 100 Pa of each co-reactant for 10 s. optB88-vdW is close kin to rev-vdW-DF2, and RPBE has no dispersion, which can give a molecule a false barrier to landing. The model has only the film's own surface and buries free carbon only where a quantity says so, so it can miss the decomposition that ends a real window. It assumes that by-products never return, so that an uphill cycle can run, that a dose of Si or B limits itself, and that just one layer of a compound film can react in a cycle, and mixes freely. It also assumes that H and a co-reactant's own species don't crowd the precursor's, though in DFT's layers they do. Many windows rest on that, so a note gives rev-vdW-DF2's value with shared crowding where it differs. Each cycle has its own list of steps, whose choice can change a carbon-bearing precursor's growth hundreds of times, and decide whether there is any. A full layer can jam, since a step's products need their whole size in it, which can give a false lack of growth. Growth can be very sensitive to those sizes: making one residue 7% smaller cut one cycle's a hundredfold, and giving fragments that differ only in H their own sizes, in place of one, moved some onsets by over 200 K, in several functionals alike. Growth counts as the film's where it's near its composition, the precursor doesn't go on depositing with its residues, and no one foreign solid stays favoured, with over one atom a nm² of its foreign elements on the face, through all the doses (in unlimited growth, the precursor's) of the last cycle, or of most of the last ones where they swing. One usually is after some dose, so a real film may be impure. Growth doesn't count as self-limited where a longer dose of the precursor, or of a co-reactant with Al or Zn, was found to raise the deposit steeply, to several layers. All four functionals put every checked deposition from a halide, a carbonyl or RuO4 too far uphill, by about half of its enthalpy's mean size, so a lack of growth, or etching, may be false even where they agree. This model missed our pass mark against published processes (70% of each outcome right, and temperatures within 50 K, better than guessing their median and 75% in order). So did an earlier version, whose cases guided its changes. It ran at its own doses, on flat faces, and is fitted to no case, but wasn't built blind to any. Growth counted, self-limited or not, at any temperature that the paper tried, unless one foreign solid stayed favoured. The figures are rev-vdW-DF2's. Its new cases are too few for a pass. Of 6 processes that grew the metal, it grew it in 3, but all of those are just old cases with one more dose. In 6 that grew an oxide or a nitride, it grew no metal, but nothing else either. For 7 precursors, its temperatures of decomposition were a mean 219 K from the published ones (42% of the absolute temperature; +162 K with its sign), or 120 K (23%; +40 K) if their carbon can become graphite, against 85 K for guessing their median. Many of the published ones are only upper bounds, and one is disputed. On the old cases, which are no test of the changes, it grew the metal in 19 of the 24 that did (RPBE in 4, and rev-vdW-DF2 in 2 if every adsorbate crowds every other), and wrongly in 3 of the 11 that didn't. It was off by 78 K (16%; +58 K) in 18 lowest reported temperatures of growth, against 47 K for guessing, and by 267 K (50%; +255 K) in 8 of decomposition, or 126 K (24%; +37 K) with graphite, against 86 K. Temperatures outside 50 to 650 °C count as those ends, and without graphite 9 of the 15 precursors didn't decompose below 650 °C. Most of the processes that grew the metal burn the ligands of Ru, Rh or Ir, and none confirms the model's growth from a chloride, or of a silicide or an aluminide. The model also missed our pass mark on published processes for Co, Cu, Ni, Pt, W and four nitrides, with no silicide or aluminide among them. They were listed beforehand, but the model was then changed after runs on closely related cycles, and a few weren't calculated. In rev-vdW-DF2 it grew the metal in 13 of 15 that did (7 if every adsorbate crowds every other, and 4 in RPBE), though two of those were only a Cu precursor's own decomposition. The count stayed at 13 until more of nitrogen's steps were added, which made it 14, but that came after these results had been seen, so the gain is no test. It grew the metal in just 2 of 12 more that had been set aside as poorer tests. It grew a conducting nitride in 2 of 10 that did, and only from 450 °C. Of 28 that gave an oxide, another nitride or nothing, it wrongly grew the conductor in 11 (4 with that crowding), and nothing in 14. With O₂ or O₃ as the only co-reactant, all 12 processes of Co, Cu, Ni and W really gave oxides, but it gave the metal in 7. It was off by a mean 122 K (23% of the absolute temperature; +89 K with its sign) in 11 lowest reported temperatures of growth, most of all on the nitrides, against 79 K for guessing their median. In 11 temperatures of decomposition, many only bounds and none on Cu or Ni, it was off by 264 K (51%; +264 K), or 135 K (26%; +84 K) with graphite, against 66 K. Those figures count as 650 °C the 2 that didn't grow below that, and the 7 that didn't decompose (1 with graphite)."], "members": [{"member": "Rh(100)", "note": "No temperature can be given in RPBE. The precursor's carbon has no sink in the model's main runs, so any that stays shuts the face, and limits the growth by assumption. A lack of deposition by the precursor alone, or a window's upper end, is therefore no sign that it's stable. In the other limit, if its carbon can also become graphite with no barrier, which may be too easy, the precursor alone first goes on depositing at 275 °C in rev-vdW-DF2. Only bare C atoms and chains become graphite, so any other fragments can jam the face, and delay that by over 100 K.", "rev-vdW-DF2": 548.0, "r²SCAN+rVV10": 573.0, "optB88-vdW": 548.0}, {"member": "Rh(111)", "note": "No temperature can be given in RPBE. The precursor's carbon has no sink in the model's main runs, so any that stays shuts the face, and limits the growth by assumption. A lack of deposition by the precursor alone, or a window's upper end, is therefore no sign that it's stable. In the other limit, if its carbon can also become graphite with no barrier, which may be too easy, the precursor alone first goes on depositing at 375 °C in rev-vdW-DF2. Only bare C atoms and chains become graphite, so any other fragments can jam the face, and delay that by over 100 K.", "rev-vdW-DF2": 648.0, "r²SCAN+rVV10": 673.0, "optB88-vdW": 648.0}, {"member": "Rh(211)", "note": "No temperature can be given in RPBE. Perhaps lower in optB88-vdW. With shared crowding, 323 K. At 125 °C in rev-vdW-DF2; 475 °C in optB88-vdW the deposit rises in step with the precursor's dose, though the precursor alone deposits almost nothing. That run has only the shared steps, and may crowd the precursor's own O, N or Si differently, so either result may be false. In the model all sites are alike, and each fragment and top has the best place that was found, so on this face every site can act as the step's edge, and the terraces have no paths of their own. As the precursor lands, a ligand already lets go of much of its hold on the metal, so its binding includes that, and its first barriers aren't those of the whole molecule. Whether a search finds such a form is partly chance, and can make similar precursors' binding differ by over 2 eV. The precursor's carbon has no sink in the model's main runs, so any that stays shuts the face, and limits the growth by assumption. A lack of deposition by the precursor alone, or a window's upper end, is therefore no sign that it's stable. In the other limit, if its carbon can also become graphite with no barrier, which may be too easy, the precursor alone first goes on depositing at 100 °C in rev-vdW-DF2. Only bare C atoms and chains become graphite, so any other fragments can jam the face, and delay that by over 100 K.", "rev-vdW-DF2": 373.0, "r²SCAN+rVV10": 548.0, "optB88-vdW": 323.0}], "agreement": {"margin": 25.0, "all methods": {"on_each_member's_sign": {"agree": 3, "disagree": 0}, "on_each_pair's_order": {"agree": 2, "disagree": 0, "too_close_to_tell": 1}}, "r²SCAN+rVV10 against rev-vdW-DF2": {"on_each_member's_sign": {"agree": 3, "disagree": 0}, "on_each_pair's_order": {"agree": 2, "disagree": 0, "too_close_to_tell": 1}, "mean_difference": 75.0, "mean_absolute_difference_as_percent_of_the_mean_size": 14.3, "mean_absolute_difference_in_changes_between_members_as_percent_of_their_mean_size": 54.5}, "optB88-vdW against rev-vdW-DF2": {"on_each_member's_sign": {"agree": 3, "disagree": 0}, "on_each_pair's_order": {"agree": 3, "disagree": 0}, "mean_difference": -16.7, "mean_absolute_difference_as_percent_of_the_mean_size": 3.2, "mean_absolute_difference_in_changes_between_members_as_percent_of_their_mean_size": 18.2}}}, {"quantity": "the width of the film's window of self-limited growth up to 400 °C, in K (25 for each temperature in it)", "methods_and_checks": ["Our own mean-field simulations of thermal ALD on one face of the film, every 25 °C from 50 to 650 °C, with rate constants from plane-wave DFT: rev-vdW-DF2's structures and vibrations, and each functional's single points. Doses are 10 Pa of the precursor for 2 s and 100 Pa of each co-reactant for 10 s. optB88-vdW is close kin to rev-vdW-DF2, and RPBE has no dispersion, which can give a molecule a false barrier to landing. The model has only the film's own surface and buries free carbon only where a quantity says so, so it can miss the decomposition that ends a real window. It assumes that by-products never return, so that an uphill cycle can run, that a dose of Si or B limits itself, and that just one layer of a compound film can react in a cycle, and mixes freely. It also assumes that H and a co-reactant's own species don't crowd the precursor's, though in DFT's layers they do. Many windows rest on that, so a note gives rev-vdW-DF2's value with shared crowding where it differs. Each cycle has its own list of steps, whose choice can change a carbon-bearing precursor's growth hundreds of times, and decide whether there is any. A full layer can jam, since a step's products need their whole size in it, which can give a false lack of growth. Growth can be very sensitive to those sizes: making one residue 7% smaller cut one cycle's a hundredfold, and giving fragments that differ only in H their own sizes, in place of one, moved some onsets by over 200 K, in several functionals alike. Growth counts as the film's where it's near its composition, the precursor doesn't go on depositing with its residues, and no one foreign solid stays favoured, with over one atom a nm² of its foreign elements on the face, through all the doses (in unlimited growth, the precursor's) of the last cycle, or of most of the last ones where they swing. One usually is after some dose, so a real film may be impure. Growth doesn't count as self-limited where a longer dose of the precursor, or of a co-reactant with Al or Zn, was found to raise the deposit steeply, to several layers. All four functionals put every checked deposition from a halide, a carbonyl or RuO4 too far uphill, by about half of its enthalpy's mean size, so a lack of growth, or etching, may be false even where they agree. This model missed our pass mark against published processes (70% of each outcome right, and temperatures within 50 K, better than guessing their median and 75% in order). So did an earlier version, whose cases guided its changes. It ran at its own doses, on flat faces, and is fitted to no case, but wasn't built blind to any. Growth counted, self-limited or not, at any temperature that the paper tried, unless one foreign solid stayed favoured. The figures are rev-vdW-DF2's. Its new cases are too few for a pass. Of 6 processes that grew the metal, it grew it in 3, but all of those are just old cases with one more dose. In 6 that grew an oxide or a nitride, it grew no metal, but nothing else either. For 7 precursors, its temperatures of decomposition were a mean 219 K from the published ones (42% of the absolute temperature; +162 K with its sign), or 120 K (23%; +40 K) if their carbon can become graphite, against 85 K for guessing their median. Many of the published ones are only upper bounds, and one is disputed. On the old cases, which are no test of the changes, it grew the metal in 19 of the 24 that did (RPBE in 4, and rev-vdW-DF2 in 2 if every adsorbate crowds every other), and wrongly in 3 of the 11 that didn't. It was off by 78 K (16%; +58 K) in 18 lowest reported temperatures of growth, against 47 K for guessing, and by 267 K (50%; +255 K) in 8 of decomposition, or 126 K (24%; +37 K) with graphite, against 86 K. Temperatures outside 50 to 650 °C count as those ends, and without graphite 9 of the 15 precursors didn't decompose below 650 °C. Most of the processes that grew the metal burn the ligands of Ru, Rh or Ir, and none confirms the model's growth from a chloride, or of a silicide or an aluminide. The model also missed our pass mark on published processes for Co, Cu, Ni, Pt, W and four nitrides, with no silicide or aluminide among them. They were listed beforehand, but the model was then changed after runs on closely related cycles, and a few weren't calculated. In rev-vdW-DF2 it grew the metal in 13 of 15 that did (7 if every adsorbate crowds every other, and 4 in RPBE), though two of those were only a Cu precursor's own decomposition. The count stayed at 13 until more of nitrogen's steps were added, which made it 14, but that came after these results had been seen, so the gain is no test. It grew the metal in just 2 of 12 more that had been set aside as poorer tests. It grew a conducting nitride in 2 of 10 that did, and only from 450 °C. Of 28 that gave an oxide, another nitride or nothing, it wrongly grew the conductor in 11 (4 with that crowding), and nothing in 14. With O₂ or O₃ as the only co-reactant, all 12 processes of Co, Cu, Ni and W really gave oxides, but it gave the metal in 7. It was off by a mean 122 K (23% of the absolute temperature; +89 K with its sign) in 11 lowest reported temperatures of growth, most of all on the nitrides, against 79 K for guessing their median. In 11 temperatures of decomposition, many only bounds and none on Cu or Ni, it was off by 264 K (51%; +264 K), or 135 K (26%; +84 K) with graphite, against 66 K. Those figures count as 650 °C the 2 that didn't grow below that, and the 7 that didn't decompose (1 with graphite)."], "members": [{"member": "Rh(100)", "note": "With shared crowding, 225 K. The precursor's own deposition leaves 150 K of rev-vdW-DF2's window if its carbon can also become graphite with no barrier. At 275 °C rev-vdW-DF2 favours solid C after Rh(MeCp)(chd), by 0.66 eV an atom; and RhO2 after O3, by 0.46 eV an atom. The model keeps such atoms on top, for another dose to remove, so a real film may be less pure, or that solid. The precursor's carbon has no sink in the model's main runs, so any that stays shuts the face, and limits the growth by assumption. A lack of deposition by the precursor alone, or a window's upper end, is therefore no sign that it's stable. In the other limit, if its carbon can also become graphite with no barrier, which may be too easy, the precursor alone first goes on depositing at 275 °C in rev-vdW-DF2. Only bare C atoms and chains become graphite, so any other fragments can jam the face, and delay that by over 100 K. RhO2 leaves as fast as its vapour pressure in the model allows at 350 to 450 °C in RPBE. That rate is an upper bound, and the pressure can be several powers of ten off, so any etching, onset or end of growth there is unsure. At 200 °C in optB88-vdW the cycles don't settle, but swing, and their mean is given. Such swings need the model's uniform layer, and may not be real. Up to 400 °C the film is etched as RhO2 in only some functionals (375 to 400 °C in RPBE), so that may be their error. At 375 °C that gas's vapour pressure is about 1e-17 Pa in rev-vdW-DF2, 1e-23 Pa in r²SCAN+rVV10, 1e-18 Pa in optB88-vdW and 1e-5 Pa in RPBE. Near or below the simulated amounts of O*, DFT's layers rebuild the face or react, so their saturation is unsure, and a real face may go on reacting.", "rev-vdW-DF2": 275.0, "r²SCAN+rVV10": 300.0, "optB88-vdW": 275.0, "RPBE": 0.0}, {"member": "Rh(111)", "note": "With shared crowding, 150 K. The precursor's own deposition leaves 275 K of rev-vdW-DF2's window if its carbon can also become graphite with no barrier. At 250 °C rev-vdW-DF2 favours solid C after Rh(MeCp)(chd), by 0.98 eV an atom; and RhO2 after O3, by 1.24 eV an atom. The model keeps such atoms on top, for another dose to remove, so a real film may be less pure, or that solid. The precursor's carbon has no sink in the model's main runs, so any that stays shuts the face, and limits the growth by assumption. A lack of deposition by the precursor alone, or a window's upper end, is therefore no sign that it's stable. In the other limit, if its carbon can also become graphite with no barrier, which may be too easy, the precursor alone first goes on depositing at 375 °C in rev-vdW-DF2. Only bare C atoms and chains become graphite, so any other fragments can jam the face, and delay that by over 100 K.", "rev-vdW-DF2": 325.0, "r²SCAN+rVV10": 300.0, "optB88-vdW": 325.0, "RPBE": 0.0}, {"member": "Rh(211)", "note": "With shared crowding, 0 K. The precursor's own deposition leaves 125 K of rev-vdW-DF2's window if its carbon can also become graphite with no barrier. At 225 °C rev-vdW-DF2 favours solid C after Rh(MeCp)(chd), by 0.94 eV an atom; and RhO2 after O3, by 1.12 eV an atom. The model keeps such atoms on top, for another dose to remove, so a real film may be less pure, or that solid. At 125 °C in rev-vdW-DF2; 475 °C in optB88-vdW the deposit rises in step with the precursor's dose, though the precursor alone deposits almost nothing. That run has only the shared steps, and may crowd the precursor's own O, N or Si differently, so either result may be false. In the model all sites are alike, and each fragment and top has the best place that was found, so on this face every site can act as the step's edge, and the terraces have no paths of their own. As the precursor lands, a ligand already lets go of much of its hold on the metal, so its binding includes that, and its first barriers aren't those of the whole molecule. Whether a search finds such a form is partly chance, and can make similar precursors' binding differ by over 2 eV. The precursor's carbon has no sink in the model's main runs, so any that stays shuts the face, and limits the growth by assumption. A lack of deposition by the precursor alone, or a window's upper end, is therefore no sign that it's stable. In the other limit, if its carbon can also become graphite with no barrier, which may be too easy, the precursor alone first goes on depositing at 100 °C in rev-vdW-DF2. Only bare C atoms and chains become graphite, so any other fragments can jam the face, and delay that by over 100 K. RhO2 leaves as fast as its vapour pressure in the model allows at 375 to 650 °C in RPBE. That rate is an upper bound, and the pressure can be several powers of ten off, so any etching, onset or end of growth there is unsure. Growth counts as self-limited at 500 to 550 °C in optB88-vdW, though it's unlimited at a lower temperature. Only thresholds tell the two apart, so it may still rise in step with the dose. Growth counts as self-limited at 175 to 250 and 350 to 425 °C in rev-vdW-DF2, but may not be saturated, since at up to 100 K less the deposit rises steeply with a longer dose. At 150 °C in optB88-vdW the cycles don't settle, but swing, and their mean is given. Such swings need the model's uniform layer, and may not be real. Up to 400 °C the film is etched as RhO2 in only some functionals (375 to 400 °C in RPBE), so that may be their error. At 375 °C that gas's vapour pressure is about 1e-17 Pa in rev-vdW-DF2, 1e-23 Pa in r²SCAN+rVV10, 1e-18 Pa in optB88-vdW and 1e-5 Pa in RPBE. Near or below the simulated amounts of O*, DFT's layers rebuild the face or react, so their saturation is unsure, and a real face may go on reacting.", "rev-vdW-DF2": 250.0, "r²SCAN+rVV10": 275.0, "optB88-vdW": 0.0, "RPBE": 0.0}], "agreement": {"margin": 25.0, "all methods but RPBE": {"on_each_member's_sign": {"agree": 2, "disagree": 0, "too_close_to_tell": 1}, "on_each_pair's_order": {"agree": 0, "disagree": 0, "too_close_to_tell": 3}}, "all methods": {"on_each_member's_sign": {"agree": 0, "disagree": 0, "too_close_to_tell": 3}, "on_each_pair's_order": {"agree": 0, "disagree": 0, "too_close_to_tell": 3}}, "r²SCAN+rVV10 against rev-vdW-DF2": {"on_each_member's_sign": {"agree": 3, "disagree": 0}, "on_each_pair's_order": {"agree": 0, "disagree": 0, "too_close_to_tell": 3}, "mean_difference": 8.33, "mean_absolute_difference_as_percent_of_the_mean_size": 8.8, "mean_absolute_difference_in_changes_between_members_as_percent_of_their_mean_size": 66.7}, "optB88-vdW against rev-vdW-DF2": {"on_each_member's_sign": {"agree": 2, "disagree": 0, "too_close_to_tell": 1}, "on_each_pair's_order": {"agree": 2, "disagree": 0, "too_close_to_tell": 1}, "mean_difference": -83.3, "mean_absolute_difference_as_percent_of_the_mean_size": 29.4, "mean_absolute_difference_in_changes_between_members_as_percent_of_their_mean_size": 333.3}, "RPBE against rev-vdW-DF2": {"on_each_member's_sign": {"agree": 0, "disagree": 0, "too_close_to_tell": 3}, "on_each_pair's_order": {"agree": 0, "disagree": 0, "too_close_to_tell": 3}, "mean_difference": -283.0, "mean_absolute_difference_as_percent_of_the_mean_size": 100.0, "mean_absolute_difference_in_changes_between_members_as_percent_of_their_mean_size": 100.0}}}]}